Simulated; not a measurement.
{"series": "Adsorption of HfCp(NMe2)3 on metals with adsorbed O", "what_changes": "the metal, with its usual cover of O", "about": "These values are gathered from the members' own records, and the series may have further members that aren't given here. A pair of members is compared in the methods that have both. The methods disagree on it if two put it in opposite orders, each by more than any stated margin, and it's otherwise too close to tell if one is within that margin. Signs are counted likewise. A percentage is null where the mean size is within the margin. Agreement between methods doesn't show that they're right.", "quantities": [{"quantity": "adsorption energy, in eV", "methods_and_checks": ["Plane-wave PAW DFT, with one adsorbate in a periodic slab's cell. A learned potential proposed the poses, r²SCAN+rVV10 relaxed the best, and the other functionals took its lowest structure, which they relaxed again on metals and left as it was elsewhere, so another form may be lower in them. Each value is for the lowest structure found in which the adsorbate stays whole, counted from the clean slab and the free adsorbate, and is negative for binding. A member that reacted in every start, or in effect in its lowest structure, is missing. Reactions weren't searched for and no barrier was calculated, so a member with no remark on a lower product may be only metastable too. Members can also differ in their cell, as each one's coverage shows, and unlike surfaces in their slab's thickness and in how fully they're ended."], "members": [{"member": "Mo(110), with half a layer of O in threefold hollows (2×1)", "note": "0.9 per nm²; Hf bonded to the surface's O at 2.23 Å; the search also met a lower product of a reaction, at -3.40 eV in r²SCAN+rVV10; its class is unchecked against measurements", "r²SCAN+rVV10": -2.0, "rev-vdW-DF2": -1.49, "vdW-DF2": -0.96}, {"member": "Ru(0001), with a quarter layer of O in hcp hollows (2×2)", "note": "1.0 per nm²; Hf bonded to the surface's O at 2.16 Å; its class is unchecked against measurements", "r²SCAN+rVV10": -2.33, "rev-vdW-DF2": -1.76, "vdW-DF2": -1.01}, {"member": "W(110), with half a layer of O in threefold hollows (2×1)", "note": "0.9 per nm²; Hf bonded to the surface's O at 2.20 Å; the search also met a lower product of a reaction, at -2.56 eV in r²SCAN+rVV10; its class is unchecked against measurements; its own record has a doubt", "r²SCAN+rVV10": -1.72, "rev-vdW-DF2": -1.24, "vdW-DF2": -0.73}, {"member": "Ir(111), with a quarter layer of O in fcc hollows (2×2)", "note": "1.0 per nm²; Hf bonded to the surface's O at 2.25 Å; its class is unchecked against measurements", "r²SCAN+rVV10": -2.41, "rev-vdW-DF2": -1.94, "vdW-DF2": -1.26}], "agreement": {"margin": 0.05, "all methods": {"on_each_member's_sign": {"agree": 4, "disagree": 0}, "on_each_pair's_order": {"agree": 5, "disagree": 0, "too_close_to_tell": 1}}, "rev-vdW-DF2 against r²SCAN+rVV10": {"on_each_member's_sign": {"agree": 4, "disagree": 0}, "on_each_pair's_order": {"agree": 6, "disagree": 0}, "mean_difference": 0.508, "mean_absolute_difference_as_percent_of_the_mean_size": 24.0, "mean_absolute_difference_in_changes_between_members_as_percent_of_their_mean_size": 13.7}, "vdW-DF2 against r²SCAN+rVV10": {"on_each_member's_sign": {"agree": 4, "disagree": 0}, "on_each_pair's_order": {"agree": 5, "disagree": 0, "too_close_to_tell": 1}, "mean_difference": 1.12, "mean_absolute_difference_as_percent_of_the_mean_size": 53.2, "mean_absolute_difference_in_changes_between_members_as_percent_of_their_mean_size": 45.8}}}]}